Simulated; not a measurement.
{"material": "P-4m2 Si₃Ge(110) [diamond structure (100)] on C2/m Gd₃BiO₃(100)", "family": "junctions of semiconductors and insulators", "design": {"substrate": "Gd3BiO3", "film": "Si3Ge", "fit": 1}, "method": "One abrupt interface between two stoichiometric slabs in vacuum, at 0 K, with the film strained to the substrate. Indices are on the axes of each space group's standard setting. Each crystal was relaxed beforehand in r²SCAN+rVV10 in VASP. The learned potential PET-MAD ranked its faces and endings, and with D3 chose the arrangement, and but for magnetic metals and some other magnets set the film's thinning and inner displacements and each slab's far face, which DFT holds as they are. r²SCAN+rVV10 in our DFT code (PAW, 480 eV, dipole correction) relaxed up to 6 Å on each side of the interface, and the same atoms of each slab alone, for up to three pairs of endings. The values are those of the pair with the highest work of separation less the cost of its two cuts, which is the potential's less what the bare slabs gain in DFT. Band edges are those of the unstrained bulk crystals in HSE06, plus any spin–orbit shift from r²SCAN in VASP, lined up by the atoms' potentials in each slab's middle, and followed to the interface along any field there.", "check_against_measurements": {"summary": "The valence offsets were compared with published measurements on 103 pairs, whatever face was measured, and the conduction offsets on 40, many of them derived from measured gaps. They were 0.91 and 0.93 eV off (root mean square). Half of the valence offsets were within 0.38 eV, but 19 missed by over 1 eV, and the worst by 3.9 eV. Sorted afterwards, those with a face that is said to be made neutral by a partly filled plane, or with a warning of a field, did no better than predicting no change, and those with a gap of over 6 eV were about 1.2 eV off. The work and the dipole are unchecked. About a fifth of the library was added after this comparison: most of its magnets, ordered alloys and semimetals, every crystal of over 24 atoms, and those with Pr, Nd or a noble gas.", "properties": {"valence offset": {"bar": "missed, with a mean error in a change of 0.92 eV, against a bar of 0.35 and 1.76 for predicting no change", "least_change_taken_as_resolved": "0.95 eV"}, "conduction offset": {"bar": "missed, with a mean error in a change of 0.70 eV, against a bar of 0.35 and 1.42 for predicting no change", "least_change_taken_as_resolved": "0.95 eV"}}}, "known_limit": "Where our DFT code holds a lanthanide's 4f shell in the core, it uses pslibrary's PAW files with an added f projector. That projector was set by agreement with VASP, so a repeat in VASP isn't wholly independent.", "warnings": ["Spin–orbit coupling may close or invert Gd₃BiO₃'s gap, which these edges don't allow for, so they may be out by a few tenths of an eV.", "Under this face, Si₃Ge's ordered cell has planes with unlike shares of Si and Ge, where a random alloy's are alike. So its bare levels and the values belong to this ordering and ending, and needn't be the alloy's.", "The 4f electrons of Gd are held in the core, as for a trivalent atom, by pslibrary's PAW files with an added f projector that was set by agreement with VASP.", "Si₃Ge is a small ordered cell, which stands for a crystal whose mixed atoms are usually disordered. Its gap and band edges may differ from a random one's by a few tenths of an eV.", "Nothing tests how far the two crystals would react in time, or whether this interface could be grown. Other faces, endings or oxygen contents can give very different values."], "caution": "Some of these results are doubtful; see the notes after them.", "substrate": {"formula": "Gd3BiO3", "space_group": "C2/m", "lattice_lengths_A": [13.196, 3.935, 11.794], "face": "(100)", "cells_in_the_ending": 1, "outer_planes_before_relaxing": "O, Gd₂Bi at 0.7 Å, GdO at 1.1 Å, O at 1.5 Å", "on_the_relaxed_bare_face": "each element's outermost atom lies at a depth of 0.0 Å for O, 0.4 Å for Bi and 0.7 Å for Gd", "hse06_gap_eV": 0.62, "r2scan_rvv10_gap_without_spin_orbit_coupling_eV": 0.48, "spin_orbit_coupling_included": true, "bare_ionisation_energy_eV": 2.56, "bare_electron_affinity_eV": 1.94}, "film": {"formula": "Si3Ge", "space_group": "P-4m2", "lattice_lengths_A": [3.868, 3.868, 5.496], "face": "(110)", "cells_in_the_ending": 1, "outer_planes_before_relaxing": "Si, SiGe at 1.4 Å, Si₂ at 2.7 Å (the cut goes through a plane of Si₂, and leaves it partly filled, with Si)", "on_the_relaxed_bare_face": "each element's outermost atom lies at a depth of 0.0 Å for Si and 1.0 Å for Ge", "note": "The lattice lengths are the unstrained crystal's, and the bare levels the strained film's.", "hse06_gap_eV": 0.82, "r2scan_rvv10_gap_without_spin_orbit_coupling_eV": 0.47, "spin_orbit_coupling_included": true, "bare_ionisation_energy_eV": 5.04, "bare_electron_affinity_eV": 4.21}, "fit": "3 cells of Si₃Ge(110) on 2 of Gd₃BiO₃(100), with [1-1-1] along [010], in 92.8 Å² and 232 atoms; the film is strained by +1.7% and +1.2% in the plane and −1.3% along its normal", "values": {"valence_offset_eV": -0.82, "conduction_offset_eV": -0.62, "work_of_separation_J_per_m2": 1.12, "shortest_distance_across_A": 2.7, "interface_dipole_eV": 1.65, "alignment": "staggered (type II), with the lower conduction edge in Si₃Ge and the higher valence edge in Gd₃BiO₃"}, "standard_errors": {"valence_offset_eV": 0.2, "conduction_offset_eV": 0.2, "interface_dipole_eV": 0.2}, "definitions": {"valence_offset_eV": "The film's valence edge less the substrate's.", "conduction_offset_eV": "The film's conduction edge less the substrate's.", "work_of_separation_J_per_m2": "The energy to part the interface into two relaxed slabs, with the film still strained.", "shortest_distance_across_A": "The shortest distance between an atom of the substrate and one of the film.", "interface_dipole_eV": "How far joining raises the film's levels against the substrate's, from where a common vacuum level puts them.", "standard_errors": "Rough allowances for tied endings, a field in a slab, charge in r²SCAN's bands or a semimetal's gap on the k-mesh. They aren't statistical, and leave out the method's own error."}, "search": ["the learned potential PET-MAD, with D3's dispersion, relaxed 32 placings, and has a work of separation of 1.26 J/m² for this one", "Gd₃BiO₃ ends, before relaxing and in one cell of its face, in O, Gd₂Bi at 0.7 Å, GdO at 1.1 Å, O at 1.5 Å", "Si₃Ge ends, before relaxing and in one cell of its face, in Si, SiGe at 1.4 Å, Si₂ at 2.7 Å (the cut goes through a plane of Si₂, and leaves it partly filled, with Si)", "Si₃Ge's indices are on its ordered cell's axes, and its (110) is the (100) face of its parent diamond structure", "the far face of Si₃Ge, away from the interface, is capped with hydrogen, which the count of atoms includes", "the potential has no spin, and was given Y in place of Gd"], "other_endings": [], "bonding": "shortest distance across 2.70 Å (Si–Bi, the film's atom first); contacts within 1.17 times their covalent radii and 0.7 Å of both atoms' shortest: Si–Bi 3.2 per nm² at 2.70–2.78 Å, Si–Gd 7.5 per nm² at 2.99–3.35 Å, Ge–Gd 3.2 per nm² at 3.08–3.59 Å", "structure": {"cell_A": [[-7.869, 0.0, 0.0], [-3.935, -11.794, 0.0], [0.0, 0.0, 61.44]], "symbols": "O Bi Gd Gd Gd O O O O Gd Gd Gd Bi O O Bi Gd Gd Gd O O O O Gd Gd Gd Bi O O Bi Gd Gd Gd O O O O Gd Gd Gd Bi O O Bi Gd Gd Gd O O O O Gd Gd Gd Bi O O Bi Gd Gd Gd O O O O Gd Gd Gd Bi O O Bi Gd Gd Gd O O O O Gd Gd Gd Bi O O Bi Gd Gd Gd O O O O Gd Gd Gd Bi O O Bi Gd Gd Gd O O O O Gd Gd Gd Bi O Si Ge Si Si Si Ge Si Si Si Ge Si Si Si Ge Si Si Si Ge Si Si Si Ge Si Si Si Ge Si Si Si Ge Si Si Si Ge Si Si H H H H Si Ge Si Si Si Ge Si Si Si Ge Si Si Si Ge Si Si Si Ge Si Si Si Ge Si Si Si Ge Si Si Si Ge Si Si Si Ge Si Si H H H H Si Ge Si Si Si Ge Si Si Si Ge Si Si Si Ge Si Si Si Ge Si Si Si Ge Si Si Si Ge Si Si Si Ge Si Si Si Ge Si Si H H H H", "substrate_atoms": 112, "positions_from_the_learned_potential_A": [[-3.94, -8.83, 6.83], [-5.9, -3.73, 7.05], [-7.87, -6.65, 7.46], [-7.87, -1.17, 7.51], [-5.9, -9.48, 7.64], [-5.9, -0.04, 7.79], [-5.9, -7.32, 8.16], [-3.94, -5.97, 9.56], [-7.87, -1.45, 9.71], [-7.87, -3.8, 9.87], [-5.91, -0.3, 10.2], [-5.9, -6.72, 10.35], [-7.87, -9.6, 10.33], [-5.9, -4.24, 10.93], [-5.9, -0.42, 12.4], [-3.93, -6.85, 13.06], [-5.9, -9.69, 13.07], [-5.9, -4.28, 13.16], [-7.87, -0.87, 13.44], [-3.93, -3.19, 13.53], [-7.87, -10.49, 13.86], [-5.9, -9.11, 15.27], [-5.9, -4.61, 15.6], [-5.9, -6.93, 15.69], [-3.93, -3.52, 15.97], [-3.93, -9.9, 16.06], [-5.9, -0.95, 16.07], [-7.87, -7.38, 16.73], [-3.93, -3.58, 18.19], [-5.9, -10.01, 18.85], [-7.87, -1.05, 18.87], [-7.87, -7.44, 18.96], [-5.9, -4.03, 19.23], [-5.9, -6.35, 19.32], [-5.9, -1.85, 19.66], [-3.93, -0.47, 21.06], [-7.87, -7.77, 21.4], [-7.87, -10.08, 21.48], [-5.9, -6.67, 21.76], [-5.9, -1.27, 21.85], [-7.87, -4.11, 21.87], [-5.9, -10.54, 22.52], [-5.9, -6.76, 23.99], [-3.93, -1.37, 24.54], [-5.92, -4.28, 24.58], [-5.89, -10.64, 24.79], [-7.85, -7.2, 25.07], [-3.94, -9.48, 25.26], [-7.91, -5.05, 25.39], [-5.94, -3.61, 26.62], [-5.86, -11.0, 27.16], [-5.96, -1.46, 27.19], [-3.88, -9.96, 27.64], [-3.98, -4.21, 27.49], [-5.87, -7.36, 27.75], [-7.82, -2.07, 28.12], [-7.87, -8.83, 6.83], [-1.97, -3.73, 7.05], [-3.94, -6.65, 7.46], [-3.94, -1.17, 7.51], [-9.84, -9.48, 7.64], [-1.97, -0.04, 7.79], [-9.84, -7.32, 8.16], [-7.87, -5.97, 9.56], [-3.94, -1.45, 9.71], [-3.94, -3.8, 9.87], [-1.97, -0.3, 10.2], [-9.84, -6.72, 10.35], [-3.93, -9.6, 10.33], [-1.97, -4.24, 10.93], [-1.97, -0.42, 12.4], [-7.87, -6.85, 13.06], [-9.84, -9.69, 13.07], [-1.97, -4.28, 13.16], [-3.93, -0.87, 13.44], [-7.87, -3.19, 13.53], [-3.93, -10.49, 13.86], [-9.84, -9.11, 15.27], [-1.97, -4.61, 15.6], [-9.84, -6.93, 15.69], [-7.87, -3.52, 15.97], [-7.87, -9.9, 16.06], [-1.97, -0.95, 16.07], [-3.93, -7.38, 16.73], [-7.87, -3.58, 18.19], [-9.84, -10.01, 18.85], [-3.93, -1.05, 18.87], [-3.93, -7.44, 18.96], [-1.97, -4.03, 19.23], [-9.84, -6.35, 19.32], [-1.97, -1.85, 19.66], [-7.87, -0.47, 21.06], [-3.93, -7.77, 21.4], [-3.93, -10.08, 21.48], [-9.84, -6.67, 21.76], [-1.97, -1.27, 21.85], [-3.93, -4.11, 21.87], [-9.84, -10.54, 22.52], [-9.84, -6.83, 24.01], [-7.88, -1.37, 24.55], [-1.97, -4.21, 24.63], [-9.82, -10.58, 24.74], [-3.95, -7.2, 25.06], [-7.84, -9.48, 25.26], [-3.92, -5.04, 25.38], [-1.96, -3.53, 26.71], [-9.84, -10.98, 26.95], [-2.0, -1.47, 27.61], [-7.87, -10.0, 27.63], [-7.86, -4.22, 27.53], [-9.77, -7.34, 27.91], [-4.07, -2.09, 27.93], [-3.76, -3.59, 53.73], [-7.72, -5.6, 52.38], [-3.79, -5.43, 52.33], [-9.7, -5.53, 51.03], [-5.75, -5.46, 51.03], [-1.81, -3.53, 49.68], [-9.7, -7.46, 49.67], [-3.81, -3.55, 48.33], [-3.77, -7.43, 48.32], [-7.73, -5.49, 46.96], [-3.79, -5.49, 46.98], [-1.86, -5.5, 45.62], [-5.73, -5.48, 45.62], [-1.83, -3.52, 44.26], [-9.7, -7.46, 44.28], [-3.82, -3.54, 42.92], [-3.77, -7.44, 42.92], [-7.73, -5.49, 41.56], [-3.79, -5.49, 41.58], [-1.86, -5.5, 40.22], [-5.73, -5.48, 40.22], [-1.83, -3.52, 38.86], [-9.7, -7.46, 38.88], [-3.82, -3.54, 37.52], [-3.77, -7.44, 37.52], [-7.73, -5.49, 36.16], [-3.79, -5.49, 36.18], [-1.86, -5.58, 34.83], [-5.73, -5.41, 34.8], [-1.85, -3.57, 33.54], [-9.72, -7.52, 33.44], [-3.74, -3.45, 32.04], [-3.83, -7.51, 32.11], [-7.8, -5.52, 30.86], [-3.88, -5.51, 30.87], [-5.81, -5.35, 29.52], [-2.55, -3.59, 54.59], [-4.97, -3.59, 54.61], [-7.75, -4.43, 53.36], [-3.83, -6.6, 53.25], [-11.63, -11.45, 53.73], [-3.79, -1.67, 52.38], [-7.72, -1.5, 52.33], [-5.76, -1.59, 51.03], [-1.82, -1.53, 51.03], [-9.68, -11.39, 49.68], [-5.77, -3.53, 49.67], [-3.81, -11.41, 48.33], [-7.7, -3.5, 48.32], [-3.79, -1.56, 46.96], [-7.73, -1.56, 46.98], [-5.79, -1.57, 45.62], [-1.8, -1.55, 45.62], [-9.7, -11.38, 44.26], [-5.76, -3.52, 44.28], [-3.82, -11.4, 42.92], [-7.7, -3.51, 42.92], [-3.79, -1.56, 41.56], [-7.73, -1.56, 41.58], [-5.79, -1.57, 40.22], [-1.8, -1.55, 40.22], [-9.7, -11.38, 38.86], [-5.76, -3.52, 38.88], [-3.82, -11.4, 37.52], [-7.7, -3.51, 37.52], [-3.79, -1.56, 36.16], [-7.73, -1.56, 36.18], [-5.79, -1.55, 34.81], [-1.8, -1.53, 34.83], [-9.62, -11.42, 33.37], [-5.71, -3.45, 33.42], [-3.82, -11.31, 32.11], [-7.73, -3.5, 32.18], [-3.0, -1.48, 30.64], [-0.65, -1.52, 31.22], [-1.96, -5.21, 29.57], [-10.42, -11.45, 54.59], [-4.97, -11.45, 54.61], [-3.82, -0.49, 53.36], [-7.76, -2.67, 53.25], [-7.7, -7.52, 53.73], [-3.79, -9.53, 52.38], [-7.72, -9.36, 52.33], [-5.76, -9.46, 51.03], [-9.69, -9.4, 51.03], [-5.75, -7.46, 49.68], [-5.77, -11.39, 49.67], [-7.75, -7.48, 48.33], [-7.7, -11.36, 48.32], [-3.79, -9.42, 46.96], [-7.73, -9.42, 46.98], [-5.79, -9.43, 45.62], [-9.67, -9.41, 45.62], [-5.76, -7.45, 44.26], [-5.76, -11.39, 44.28], [-7.76, -7.47, 42.92], [-7.7, -11.37, 42.92], [-3.79, -9.42, 41.56], [-7.73, -9.42, 41.58], [-5.79, -9.43, 40.22], [-9.67, -9.41, 40.22], [-5.76, -7.45, 38.86], [-5.76, -11.39, 38.88], [-7.76, -7.47, 37.52], [-7.7, -11.37, 37.52], [-3.79, -9.42, 36.16], [-7.73, -9.42, 36.18], [-5.79, -9.4, 34.86], [-9.66, -9.45, 34.79], [-5.78, -7.42, 33.49], [-5.74, -11.33, 33.52], [-7.75, -7.56, 32.11], [-7.58, -11.34, 32.04], [-4.16, -9.41, 30.63], [-7.52, -9.4, 30.65], [-9.72, -9.42, 29.83], [-6.48, -7.52, 54.59], [-8.9, -7.52, 54.61], [-3.82, -8.36, 53.36], [-7.76, -10.53, 53.25]], "relaxed_positions_A": [[-3.94, -8.83, 6.83], [-5.9, -3.73, 7.05], [-7.87, -6.65, 7.46], [-7.87, -1.17, 7.51], [-5.9, -9.48, 7.64], [-5.9, -0.04, 7.79], [-5.9, -7.32, 8.16], [-3.94, -5.97, 9.56], [-7.87, -1.45, 9.71], [-7.87, -3.8, 9.87], [-5.91, -0.3, 10.2], [-5.9, -6.72, 10.35], [-7.87, -9.6, 10.33], [-5.9, -4.24, 10.93], [-5.9, -0.42, 12.4], [-3.93, -6.85, 13.06], [-5.9, -9.69, 13.07], [-5.9, -4.28, 13.16], [-7.87, -0.87, 13.44], [-3.93, -3.19, 13.53], [-7.87, -10.49, 13.86], [-5.9, -9.11, 15.27], [-5.9, -4.61, 15.6], [-5.9, -6.93, 15.69], [-3.93, -3.52, 15.97], [-3.93, -9.9, 16.06], [-5.9, -0.95, 16.07], [-7.87, -7.38, 16.73], [-3.93, -3.58, 18.19], [-5.9, -10.01, 18.85], [-7.87, -1.05, 18.87], [-7.87, -7.44, 18.96], [-5.9, -4.03, 19.23], [-5.9, -6.35, 19.32], [-5.9, -1.85, 19.66], [-3.93, -0.47, 21.06], [-7.87, -7.77, 21.4], [-7.87, -10.08, 21.48], [-5.9, -6.67, 21.76], [-5.9, -1.27, 21.85], [-7.87, -4.11, 21.87], [-5.9, -10.54, 22.52], [-5.9, -6.77, 23.99], [-3.94, -1.34, 24.61], [-5.91, -4.18, 24.6], [-5.9, -10.67, 24.79], [-7.84, -7.17, 25.06], [-3.94, -9.48, 25.3], [-7.9, -5.01, 25.42], [-5.93, -3.56, 26.7], [-5.88, -10.94, 27.19], [-5.95, -1.41, 27.33], [-3.96, -9.87, 27.6], [-3.97, -4.21, 27.55], [-5.89, -7.33, 27.72], [-7.84, -2.06, 28.25], [-7.87, -8.83, 6.83], [-1.97, -3.73, 7.05], [-3.94, -6.65, 7.46], [-3.94, -1.17, 7.51], [-9.84, -9.48, 7.64], [-1.97, -0.04, 7.79], [-9.84, -7.32, 8.16], [-7.87, -5.97, 9.56], [-3.94, -1.45, 9.71], [-3.94, -3.8, 9.87], [-1.97, -0.3, 10.2], [-9.84, -6.72, 10.35], [-3.93, -9.6, 10.33], [-1.97, -4.24, 10.93], [-1.97, -0.42, 12.4], [-7.87, -6.85, 13.06], [-9.84, -9.69, 13.07], [-1.97, -4.28, 13.16], [-3.93, -0.87, 13.44], [-7.87, -3.19, 13.53], [-3.93, -10.49, 13.86], [-9.84, -9.11, 15.27], [-1.97, -4.61, 15.6], [-9.84, -6.93, 15.69], [-7.87, -3.52, 15.97], [-7.87, -9.9, 16.06], [-1.97, -0.95, 16.07], [-3.93, -7.38, 16.73], [-7.87, -3.58, 18.19], [-9.84, -10.01, 18.85], [-3.93, -1.05, 18.87], [-3.93, -7.44, 18.96], [-1.97, -4.03, 19.23], [-9.84, -6.35, 19.32], [-1.97, -1.85, 19.66], [-7.87, -0.47, 21.06], [-3.93, -7.77, 21.4], [-3.93, -10.08, 21.48], [-9.84, -6.67, 21.76], [-1.97, -1.27, 21.85], [-3.93, -4.11, 21.87], [-9.84, -10.54, 22.52], [-9.83, -6.86, 24.01], [-7.87, -1.34, 24.62], [-1.96, -4.11, 24.63], [-9.82, -10.61, 24.78], [-3.95, -7.16, 25.05], [-7.85, -9.48, 25.32], [-3.91, -5.0, 25.4], [-1.95, -3.54, 26.76], [-9.83, -10.87, 27.15], [-1.98, -1.44, 27.56], [-7.82, -9.9, 27.62], [-7.85, -4.24, 27.6], [-9.81, -7.31, 27.9], [-4.02, -2.06, 28.05], [-3.76, -3.69, 53.82], [-7.72, -5.7, 52.48], [-3.78, -5.54, 52.43], [-9.69, -5.63, 51.13], [-5.75, -5.57, 51.13], [-1.81, -3.63, 49.78], [-9.7, -7.57, 49.76], [-3.81, -3.65, 48.42], [-3.76, -7.54, 48.42], [-7.72, -5.59, 47.06], [-3.79, -5.6, 47.08], [-1.85, -5.61, 45.72], [-5.73, -5.58, 45.72], [-1.82, -3.63, 44.36], [-9.69, -7.56, 44.38], [-3.82, -3.64, 43.02], [-3.76, -7.55, 43.02], [-7.72, -5.59, 41.66], [-3.79, -5.6, 41.68], [-1.85, -5.61, 40.32], [-5.73, -5.58, 40.32], [-1.82, -3.63, 38.96], [-9.69, -7.56, 38.98], [-3.82, -3.64, 37.62], [-3.76, -7.55, 37.62], [-7.72, -5.59, 36.26], [-3.79, -5.6, 36.28], [-1.85, -5.69, 34.93], [-5.72, -5.56, 34.87], [-1.86, -3.69, 33.62], [-9.69, -7.64, 33.56], [-3.76, -3.58, 32.15], [-3.76, -7.65, 32.16], [-7.8, -5.64, 30.91], [-3.87, -5.64, 30.95], [-5.8, -5.39, 29.6], [-2.55, -3.7, 54.69], [-4.96, -3.7, 54.7], [-7.75, -4.53, 53.46], [-3.83, -6.71, 53.34], [-11.63, -11.56, 53.82], [-3.78, -1.77, 52.48], [-7.72, -1.61, 52.43], [-5.76, -1.7, 51.13], [-1.81, -1.64, 51.13], [-9.68, -11.5, 49.78], [-5.76, -3.64, 49.76], [-3.81, -11.52, 48.42], [-7.7, -3.61, 48.42], [-3.79, -1.66, 47.06], [-7.72, -1.66, 47.08], [-5.79, -1.68, 45.72], [-1.79, -1.65, 45.72], [-9.69, -11.49, 44.36], [-5.76, -3.63, 44.38], [-3.82, -11.5, 43.02], [-7.7, -3.62, 43.02], [-3.79, -1.66, 41.66], [-7.72, -1.66, 41.68], [-5.79, -1.68, 40.32], [-1.79, -1.65, 40.32], [-9.69, -11.49, 38.96], [-5.76, -3.63, 38.98], [-3.82, -11.5, 37.62], [-7.7, -3.62, 37.62], [-3.79, -1.66, 36.26], [-7.72, -1.66, 36.28], [-5.79, -1.67, 34.9], [-1.81, -1.65, 34.91], [-9.68, -11.54, 33.45], [-5.73, -3.57, 33.51], [-3.86, -11.41, 32.17], [-7.73, -3.65, 32.25], [-3.06, -1.63, 30.81], [-0.78, -1.66, 31.42], [-1.96, -5.21, 29.66], [-10.42, -11.56, 54.69], [-4.96, -11.56, 54.7], [-3.81, -0.6, 53.46], [-7.76, -2.78, 53.34], [-7.7, -7.63, 53.82], [-3.78, -9.63, 52.48], [-7.72, -9.47, 52.43], [-5.76, -9.56, 51.13], [-9.68, -9.5, 51.13], [-5.74, -7.56, 49.78], [-5.76, -11.5, 49.76], [-7.74, -7.58, 48.42], [-7.7, -11.47, 48.42], [-3.79, -9.53, 47.06], [-7.72, -9.53, 47.08], [-5.79, -9.54, 45.72], [-9.66, -9.51, 45.72], [-5.76, -7.56, 44.36], [-5.76, -11.49, 44.38], [-7.75, -7.57, 43.02], [-7.7, -11.48, 43.02], [-3.79, -9.53, 41.66], [-7.72, -9.53, 41.68], [-5.79, -9.54, 40.32], [-9.66, -9.51, 40.32], [-5.76, -7.56, 38.96], [-5.76, -11.49, 38.98], [-7.75, -7.57, 37.62], [-7.7, -11.48, 37.62], [-3.79, -9.53, 36.26], [-7.72, -9.53, 36.28], [-5.78, -9.52, 34.95], [-9.66, -9.58, 34.89], [-5.76, -7.58, 33.55], [-5.78, -11.44, 33.6], [-7.76, -7.66, 32.19], [-7.64, -11.46, 32.13], [-4.34, -9.55, 30.65], [-7.65, -9.53, 30.7], [-9.89, -9.0, 30.1], [-6.48, -7.63, 54.69], [-8.9, -7.63, 54.7], [-3.81, -8.46, 53.46], [-7.76, -10.64, 53.34]], "largest_force_eV_per_A": 0.07}, "notes_on_the_results": {"warnings": ["The slab of Gd₃BiO₃ carries a field, by which its levels are put 0.43 eV higher at the interface than in its middle. The values are less sure for that.", "Alone, the slab of Gd₃BiO₃ has states deep in its gap, as a face that isn't fully reconstructed does. Its bare levels, the dipole and the work may therefore be far from a real surface's, and so may the line-up where the crystals hardly bond.", "Alone, the slab of Si₃Ge has states deep in its gap, as a face that isn't fully reconstructed does. Its bare levels, the dipole and the work may therefore be far from a real surface's, and so may the line-up where the crystals hardly bond.", "In r²SCAN's narrower gaps the two crystals' bands overlap, so charge that passes between them may make the offsets too small.", "The joined cell has rearranged, moving an atom of Si in Si₃Ge by 3.6 Å, and another search could end elsewhere.", "Alone, the slab of Si₃Ge has rearranged, moving an atom of Si by 2.5 Å, much as in the joined cell. Its bare levels are that slab's, and the work is measured against it."]}, "run_times": ["structure search with the learned potential PET-MAD and D3 (232 atoms): 727 s on 16 vCPUs (AMD EPYC).", "r²SCAN+rVV10 potentials and edges of a bulk crystal in our DFT code (14 atoms): 13 s on 16 vCPUs (Intel Xeon).", "HSE06 band edges of a bulk crystal in our DFT code (14 atoms): 165 s on 16 vCPUs (Intel Xeon).", "r²SCAN+rVV10 potentials and edges of a bulk crystal in our DFT code (4 atoms): 4 s on 16 vCPUs (AMD EPYC).", "HSE06 band edges of a bulk crystal in our DFT code (4 atoms): 7 s on 16 vCPUs (AMD EPYC).", "r²SCAN+rVV10 relaxation of a slab in our DFT code, 4 runs (112 to 232 atoms): 897 to 4,048 s each on 16 vCPUs (AMD EPYC, Intel Xeon).", "r²SCAN+rVV10 single point of a slab in our DFT code (232 atoms): 1,660 s on 60 vCPUs (Intel Xeon).", "r²SCAN+rVV10 single point of a slab in our DFT code (112 atoms): 568 s on 16 vCPUs (AMD EPYC).", "r²SCAN+rVV10 relaxation of a slab in our DFT code (120 atoms): 100 s on 16 vCPUs (AMD EPYC).", "r²SCAN+rVV10 single point of a slab in our DFT code (120 atoms): 78 s on 16 vCPUs (AMD EPYC)."]}